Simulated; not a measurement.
{"material": "Fm-3m LaP(100) on I-42d AgInTe₂(001)", "family": "junctions of semiconductors and insulators", "design": {"substrate": "AgInTe2", "film": "LaP", "fit": 1}, "method": "One abrupt interface between two stoichiometric slabs in vacuum, at 0 K, with the film strained to the substrate. Indices are on the axes of each space group's standard setting. Each crystal was relaxed beforehand in r²SCAN+rVV10 in VASP. The learned potential PET-MAD ranked its faces and endings, and with D3 chose the arrangement, and but for magnetic metals and some other magnets set the film's thinning and inner displacements and each slab's far face, which DFT holds as they are. r²SCAN+rVV10 in our DFT code (PAW, 480 eV, dipole correction) relaxed up to 6 Å on each side of the interface, and the same atoms of each slab alone, for up to three pairs of endings. The values are those of the pair with the highest work of separation less the cost of its two cuts, which is the potential's less what the bare slabs gain in DFT. Band edges are those of the unstrained bulk crystals in HSE06, plus any spin–orbit shift from r²SCAN in VASP, lined up by the atoms' potentials in each slab's middle, and followed to the interface along any field there.", "check_against_measurements": {"summary": "The valence offsets were compared with published measurements on 103 pairs, whatever face was measured, and the conduction offsets on 40, many of them derived from measured gaps. They were 0.91 and 0.93 eV off (root mean square). Half of the valence offsets were within 0.38 eV, but 19 missed by over 1 eV, and the worst by 3.9 eV. Sorted afterwards, those with a face that is said to be made neutral by a partly filled plane, or with a warning of a field, did no better than predicting no change, and those with a gap of over 6 eV were about 1.2 eV off. The work and the dipole are unchecked. About a fifth of the library was added after this comparison: most of its magnets, ordered alloys and semimetals, every crystal of over 24 atoms, and those with Pr, Nd or a noble gas.", "properties": {"valence offset": {"bar": "missed, with a mean error in a change of 0.92 eV, against a bar of 0.35 and 1.76 for predicting no change", "least_change_taken_as_resolved": "0.95 eV"}, "conduction offset": {"bar": "missed, with a mean error in a change of 0.70 eV, against a bar of 0.35 and 1.42 for predicting no change", "least_change_taken_as_resolved": "0.95 eV"}}}, "known_limit": "Our DFT code often warns that a k-mesh, which is shifted off Γ, lacks the crystal's symmetry. For 107 bulk crystals with that warning, the HSE06 gaps were within 0.1 eV of VASP's. Its effect on the slabs is untested.", "warnings": ["Nothing tests how far the two crystals would react in time, or whether this interface could be grown. Other faces, endings or oxygen contents can give very different values."], "caution": "Some of these results are doubtful; see the notes after them.", "substrate": {"formula": "AgInTe2", "space_group": "I-42d", "lattice_lengths_A": [6.496, 6.496, 12.691], "face": "(001)", "cells_in_the_ending": 1, "outer_planes_before_relaxing": "Te, AgIn at 1.6 Å (the cut goes through a plane of Te₂, and leaves it partly filled, with Te)", "on_the_relaxed_bare_face": "each element's outermost atom lies at a depth of 0.0 Å for Te, 1.9 Å for Ag and 2.1 Å for In", "hse06_gap_eV": 0.8, "r2scan_rvv10_gap_without_spin_orbit_coupling_eV": 0.55, "spin_orbit_coupling_included": true, "bare_ionisation_energy_eV": 5.81, "bare_electron_affinity_eV": 5.01}, "film": {"formula": "LaP", "space_group": "Fm-3m", "lattice_lengths_A": [6.05, 6.05, 6.05], "face": "(100)", "cells_in_the_ending": 1, "outer_planes_before_relaxing": "LaP, LaP at 3.0 Å", "on_the_relaxed_bare_face": "each element's outermost atom lies at a depth of 0.0 Å for P and 0.0 Å for La", "note": "The lattice lengths are the unstrained crystal's, and the bare levels the strained film's.", "hse06_gap_eV": 0.07, "r2scan_rvv10_gap_without_spin_orbit_coupling_eV": 0.05, "spin_orbit_coupling_included": true, "bare_ionisation_energy_eV": 3.63, "bare_electron_affinity_eV": 3.55}, "fit": "5 cells of LaP(100) on 2 of AgInTe₂(001), with [031] along [110], in 84.4 Å² and 136 atoms; the film is strained by −4.0% and −4.0% in the plane and +0.3% along its normal", "values": {"valence_offset_eV": 0.03, "conduction_offset_eV": -0.69, "work_of_separation_J_per_m2": 0.85, "shortest_distance_across_A": 2.45, "interface_dipole_eV": -2.16, "alignment": "between types I and II, as the two valence edges are nearly level"}, "standard_errors": {}, "definitions": {"valence_offset_eV": "The film's valence edge less the substrate's.", "conduction_offset_eV": "The film's conduction edge less the substrate's.", "work_of_separation_J_per_m2": "The energy to part the interface into two relaxed slabs, with the film still strained.", "shortest_distance_across_A": "The shortest distance between an atom of the substrate and one of the film.", "interface_dipole_eV": "How far joining raises the film's levels against the substrate's, from where a common vacuum level puts them."}, "search": ["the learned potential PET-MAD, with D3's dispersion, relaxed 32 placings, and has a work of separation of 0.80 J/m² for this one", "AgInTe₂ ends, before relaxing and in one cell of its face, in Te, AgIn at 1.6 Å (the cut goes through a plane of Te₂, and leaves it partly filled, with Te)", "LaP ends, before relaxing and in one cell of its face, in LaP, LaP at 3.0 Å"], "other_endings": [], "bonding": "shortest distance across 2.45 Å (P–Te, the film's atom first); contacts within 1.17 times their covalent radii and 0.7 Å of both atoms' shortest: P–Te 2.4 per nm² at 2.45–2.47 Å, La–In 3.6 per nm² at 3.45–3.89 Å, La–Ag 2.4 per nm² at 3.47–3.61 Å", "structure": {"cell_A": [[6.496, 6.496, 0.0], [-6.496, 6.496, 0.0], [0.0, 0.0, 60.48]], "symbols": "Te Ag In Te Te Ag In Te Te Ag In Te Te Ag In Te Te Ag In Te Te Ag In Te Te Ag In Te Te Ag In Te Te Ag In Te Te Ag In Te Te Ag In Te Te Ag In Te Te Ag In Te Te Ag In Te La P La P La P La P La P La P La P La P La P La P La P La P La P La P La P La P La P La P La P La P La P La P La P La P La P La P La P La P La P La P La P La P La P La P La P La P La P La P La P La P", "substrate_atoms": 56, "positions_from_the_learned_potential_A": [[4.59, 5.43, 7.74], [-2.35, 10.09, 9.6], [5.99, 6.09, 9.9], [1.65, 4.73, 11.04], [-1.73, 8.14, 11.36], [3.06, 6.34, 12.8], [0.05, 9.76, 12.83], [4.87, 4.9, 14.39], [-4.87, 8.09, 14.39], [0.0, 0.0, 15.98], [3.25, 3.25, 15.98], [-1.6, 8.12, 17.57], [1.6, 4.87, 17.57], [0.0, 3.25, 19.15], [-3.25, 6.5, 19.15], [1.62, 1.65, 20.74], [-1.62, 11.34, 20.74], [3.25, 3.25, 22.32], [0.0, 0.0, 22.32], [1.65, 4.87, 23.91], [-1.65, 8.12, 23.91], [-3.27, 6.51, 25.58], [0.07, 3.19, 25.48], [4.73, 4.98, 26.96], [-4.61, 8.39, 27.21], [-0.26, 0.47, 28.16], [2.59, 4.39, 28.77], [-1.65, 7.31, 29.57], [-1.9, 5.43, 7.74], [-2.35, 3.6, 9.6], [-0.51, 6.09, 9.9], [1.65, 11.23, 11.04], [4.76, 8.14, 11.36], [-3.43, 6.34, 12.8], [0.05, 3.26, 12.83], [-1.62, 4.9, 14.39], [1.62, 8.09, 14.39], [0.0, 6.5, 15.98], [3.25, 9.74, 15.98], [-1.6, 1.62, 17.57], [1.6, 11.37, 17.57], [0.0, 9.74, 19.15], [3.25, 6.5, 19.15], [1.62, 8.15, 20.74], [-1.62, 4.84, 20.74], [-3.25, 3.25, 22.32], [0.0, 6.5, 22.32], [-4.84, 4.87, 23.91], [4.84, 8.12, 23.91], [3.06, 6.68, 25.46], [-0.04, 9.78, 25.49], [-1.81, 4.55, 27.02], [1.5, 8.15, 27.2], [0.37, 5.8, 28.19], [4.05, 8.59, 28.48], [1.21, 11.47, 29.51], [2.36, 8.2, 52.69], [4.95, 6.9, 52.74], [4.95, 6.9, 49.72], [2.35, 8.2, 49.75], [2.34, 8.2, 46.72], [4.94, 6.9, 46.72], [4.94, 6.9, 43.69], [2.34, 8.2, 43.69], [2.34, 8.2, 40.65], [4.94, 6.9, 40.65], [4.94, 6.9, 37.62], [2.34, 8.2, 37.62], [2.36, 8.2, 34.6], [4.94, 6.9, 34.52], [4.94, 6.93, 31.48], [2.36, 8.21, 31.61], [-5.44, 5.61, 52.69], [-2.84, 4.3, 52.74], [-2.85, 4.3, 49.72], [-5.44, 5.6, 49.75], [-5.45, 5.6, 46.72], [-2.85, 4.3, 46.72], [-2.85, 4.3, 43.69], [-5.45, 5.6, 43.69], [-5.45, 5.6, 40.65], [-2.85, 4.3, 40.65], [-2.85, 4.3, 37.62], [-5.45, 5.6, 37.62], [-5.45, 5.6, 34.7], [-2.85, 4.31, 34.57], [-2.82, 4.3, 31.56], [-5.45, 5.62, 31.9], [-1.54, 6.9, 52.69], [1.06, 5.6, 52.74], [1.05, 5.6, 49.72], [-1.55, 6.9, 49.75], [-1.55, 6.9, 46.72], [1.04, 5.6, 46.72], [1.04, 5.6, 43.69], [-1.55, 6.9, 43.69], [-1.55, 6.9, 40.65], [1.04, 5.6, 40.65], [1.04, 5.6, 37.62], [-1.55, 6.9, 37.62], [-1.56, 6.91, 34.73], [1.05, 5.6, 34.56], [1.02, 5.64, 31.54], [-1.59, 6.91, 31.99], [3.66, 4.31, 52.69], [-0.24, 9.5, 52.74], [-0.25, 9.5, 49.72], [3.65, 4.3, 49.75], [3.64, 4.3, 46.72], [-0.25, 9.5, 46.72], [-0.25, 9.5, 43.69], [3.64, 4.3, 43.69], [3.64, 4.3, 40.65], [-0.25, 9.5, 40.65], [-0.25, 9.5, 37.62], [3.64, 4.3, 37.62], [3.63, 4.31, 34.59], [-0.26, 9.51, 34.6], [-0.24, 9.49, 31.6], [3.63, 4.29, 31.4], [-0.24, 3.01, 52.69], [-4.14, 8.2, 52.74], [-4.15, 8.2, 49.72], [-0.25, 3.0, 49.75], [-0.25, 3.0, 46.72], [-4.15, 8.2, 46.72], [-4.15, 8.2, 43.69], [-0.25, 3.0, 43.69], [-0.25, 3.0, 40.65], [-4.15, 8.2, 40.65], [-4.15, 8.2, 37.62], [-0.25, 3.0, 37.62], [-0.25, 3.0, 34.59], [-4.16, 8.21, 34.53], [-4.19, 8.21, 31.51], [-0.24, 3.03, 31.59]], "relaxed_positions_A": [[4.59, 5.43, 7.74], [-2.35, 10.09, 9.6], [5.99, 6.09, 9.9], [1.65, 4.73, 11.04], [-1.73, 8.14, 11.36], [3.06, 6.34, 12.8], [0.05, 9.76, 12.83], [4.87, 4.9, 14.39], [-4.87, 8.09, 14.39], [0.0, 0.0, 15.98], [3.25, 3.25, 15.98], [-1.6, 8.12, 17.57], [1.6, 4.87, 17.57], [0.0, 3.25, 19.15], [-3.25, 6.5, 19.15], [1.62, 1.65, 20.74], [-1.62, 11.34, 20.74], [3.25, 3.25, 22.32], [0.0, 0.0, 22.32], [1.65, 4.87, 23.91], [-1.65, 8.12, 23.91], [-3.29, 6.54, 25.56], [0.06, 3.2, 25.48], [4.74, 4.95, 26.95], [-4.63, 8.38, 27.21], [-0.29, 0.46, 28.11], [2.61, 4.38, 28.78], [-1.57, 7.24, 29.65], [-1.9, 5.43, 7.74], [-2.35, 3.6, 9.6], [-0.51, 6.09, 9.9], [1.65, 11.23, 11.04], [4.76, 8.14, 11.36], [-3.43, 6.34, 12.8], [0.05, 3.26, 12.83], [-1.62, 4.9, 14.39], [1.62, 8.09, 14.39], [0.0, 6.5, 15.98], [3.25, 9.74, 15.98], [-1.6, 1.62, 17.57], [1.6, 11.37, 17.57], [0.0, 9.74, 19.15], [3.25, 6.5, 19.15], [1.62, 8.15, 20.74], [-1.62, 4.84, 20.74], [-3.25, 3.25, 22.32], [0.0, 6.5, 22.32], [-4.84, 4.87, 23.91], [4.84, 8.12, 23.91], [3.06, 6.67, 25.49], [-0.02, 9.77, 25.47], [-1.84, 4.58, 27.0], [1.48, 8.17, 27.19], [0.39, 5.78, 28.15], [4.04, 8.6, 28.46], [1.18, 11.57, 29.61], [2.36, 8.2, 52.86], [4.95, 6.9, 52.91], [4.95, 6.9, 49.88], [2.35, 8.19, 49.92], [2.34, 8.19, 46.89], [4.94, 6.9, 46.89], [4.94, 6.9, 43.86], [2.34, 8.19, 43.86], [2.34, 8.19, 40.82], [4.94, 6.9, 40.82], [4.94, 6.9, 37.79], [2.34, 8.19, 37.79], [2.36, 8.19, 34.69], [4.94, 6.89, 34.66], [4.95, 6.92, 31.5], [2.39, 8.2, 31.7], [-5.44, 5.6, 52.86], [-2.84, 4.3, 52.91], [-2.85, 4.3, 49.88], [-5.44, 5.59, 49.92], [-5.45, 5.6, 46.89], [-2.85, 4.3, 46.89], [-2.85, 4.3, 43.86], [-5.45, 5.6, 43.86], [-5.45, 5.6, 40.82], [-2.85, 4.3, 40.82], [-2.85, 4.3, 37.79], [-5.45, 5.6, 37.79], [-5.46, 5.6, 34.81], [-2.85, 4.3, 34.72], [-2.82, 4.3, 31.64], [-5.46, 5.59, 32.02], [-1.54, 6.9, 52.86], [1.06, 5.6, 52.91], [1.05, 5.6, 49.88], [-1.55, 6.89, 49.92], [-1.55, 6.9, 46.89], [1.04, 5.6, 46.89], [1.04, 5.6, 43.86], [-1.55, 6.9, 43.86], [-1.55, 6.9, 40.82], [1.04, 5.6, 40.82], [1.04, 5.6, 37.79], [-1.55, 6.9, 37.79], [-1.55, 6.9, 34.84], [1.05, 5.59, 34.7], [1.01, 5.63, 31.56], [-1.58, 6.92, 32.08], [3.66, 4.3, 52.86], [-0.24, 9.5, 52.91], [-0.25, 9.5, 49.88], [3.65, 4.29, 49.92], [3.64, 4.3, 46.89], [-0.25, 9.49, 46.89], [-0.25, 9.49, 43.86], [3.64, 4.3, 43.86], [3.64, 4.3, 40.82], [-0.25, 9.49, 40.82], [-0.25, 9.49, 37.79], [3.64, 4.3, 37.79], [3.63, 4.3, 34.65], [-0.26, 9.5, 34.74], [-0.24, 9.48, 31.69], [3.61, 4.28, 31.53], [-0.24, 3.0, 52.86], [-4.14, 8.2, 52.91], [-4.15, 8.2, 49.88], [-0.25, 3.0, 49.92], [-0.25, 3.0, 46.89], [-4.15, 8.19, 46.89], [-4.15, 8.19, 43.86], [-0.25, 3.0, 43.86], [-0.25, 3.0, 40.82], [-4.15, 8.19, 40.82], [-4.15, 8.19, 37.79], [-0.25, 3.0, 37.79], [-0.25, 2.99, 34.67], [-4.15, 8.2, 34.68], [-4.19, 8.18, 31.55], [-0.24, 3.01, 31.67]], "largest_force_eV_per_A": 0.069}, "notes_on_the_results": {"warnings": ["AgInTe₂'s bare levels, and so the dipole, are those of its partly filled plane, and may be far from a real surface's. So may the line-up, where the crystals hardly bond.", "In the slab of LaP, the elements' potentials have shifted from the bulk's by amounts that differ by 0.33 eV, and their mean places its edges.", "r²SCAN all but closes LaP's gap, so its edges are less sure.", "The joined cell has rearranged, moving an atom of Te in AgInTe₂ by 4.0 Å, and another search could end elsewhere.", "The crystals have begun to react or mix, and the values include that. These atoms have lost at least half of their shortest bonds to their own crystal, and are bonded to the other: 2 Te of AgInTe₂ (from In to P)."]}, "run_times": ["structure search with the learned potential PET-MAD and D3 (136 atoms): 216 s on 16 vCPUs (AMD EPYC).", "r²SCAN+rVV10 potentials and edges of a bulk crystal in our DFT code, 2 runs (2 to 8 atoms): 5 to 6 s each on 16 vCPUs (AMD EPYC).", "HSE06 band edges of a bulk crystal in our DFT code, 2 runs (2 to 8 atoms): 6 to 16 s each on 16 vCPUs (AMD EPYC).", "r²SCAN+rVV10 relaxation of a slab in our DFT code, 3 runs (56 to 136 atoms): 55 to 2,051 s each on 16 vCPUs (AMD EPYC, Intel Xeon).", "r²SCAN+rVV10 single point of a slab in our DFT code, 3 runs (56 to 136 atoms): 24 to 438 s each on 16 vCPUs (AMD EPYC, Intel Xeon)."]}